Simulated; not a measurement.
{"material": "P6₃/mmc NiAs(10-10) on I-42d AgAlS₂(101)", "family": "metals on semiconductors and insulators", "design": {"substrate": "AgAlS2", "film": "NiAs", "fit": 1}, "method": "One abrupt interface between two stoichiometric slabs in vacuum, at 0 K, with the film strained to the substrate. Indices are on the axes of each space group's standard setting. Each crystal was relaxed beforehand in r²SCAN+rVV10 in VASP. The learned potential PET-MAD ranked its faces and endings, and with D3 chose the arrangement, and but for magnetic metals and some other magnets set the film's thinning and inner displacements and each slab's far face, which DFT holds as they are. r²SCAN+rVV10 in our DFT code (PAW, 480 eV, dipole correction) relaxed up to 6 Å on each side of the interface, and the same atoms of each slab alone, for up to three pairs of endings. The values are those of the pair with the highest work of separation less the cost of its two cuts, which is the potential's less what the bare slabs gain in DFT. Band edges are those of the unstrained bulk crystals in HSE06, plus any spin–orbit shift from r²SCAN in VASP, lined up by the atoms' potentials in each slab's middle, and followed to the interface along any field there.", "check_against_measurements": {"summary": "The barriers were compared with published measurements on 249 pairs, whatever face was measured and with a pair's two barriers related by its measured gap, and were 0.45 eV off for electrons and 0.53 for holes (root mean square), with the largest misses on wide gaps. Their differences between two substrates under one metal beat predicting none, though for electrons only narrowly without the gaps of over 5 eV, but those between two metals on one substrate didn't: they were 0.44 eV off against 0.38, though 70% of those measured at 0.2 eV or more had the right sign. The works were compared with those of 62 pairs, mostly from liquid drops on ceramics or glass and then raised by 28% (the median by which the solid metals' calculated surface energies exceed their liquids' measured surface tensions), and were 0.76 J/m² too high on average, most of all on nitrides, SiC and diamond, and their differences were worse than predicting none (1.04 against 0.54 J/m²). The dipole is unchecked. Where two metals' barriers were calculated to differ by 0.65 eV or more, the measured difference was typically a third of that, so a ranking of metals is the calculation's, and may not hold in real contacts. The 25 electron barriers that were calculated at 0.6 eV or less, with 1.5 eV or more for holes, were 0.5 eV too low on average. About a fifth of the library was added after this comparison: most of its magnets, ordered alloys and semimetals, every crystal of over 24 atoms, and those with Pr, Nd or a noble gas. Eleven electron barriers with those metals, seven of them Cr's, were then 0.77 eV off, or 0.43 without Cr on BN, which was 2.2 eV too low. Three more were stopped unfinished.", "properties": {"electron barrier": {"bar": "missed, with an error in a change of substrate of 0.63 eV, against a bar of 0.40 and 1.31 for predicting no change", "least_change_taken_as_resolved": "0.65 eV"}, "hole barrier": {"bar": "missed, with an error in a change of substrate of 0.80 eV, against a bar of 0.40 and 1.71 for predicting no change", "least_change_taken_as_resolved": "0.8 eV"}}, "failed": {"a barrier's change between two metals on one substrate": "an error of 0.44 eV, against a bar of 0.40 and 0.38 for predicting no change", "work of separation": "an error in a change of 1.04 J/m², against a bar of 0.45 and 0.54 for predicting no change"}}, "known_limit": "Against measurements of liquid metals on crystals with a gap, this method's works of separation did worse than predicting no change. They are those of ideal, clean faces, and can be many times the measured ones, above all on diamond, SiC and nitrides. Our DFT code often warns that a k-mesh, which is shifted off Γ, lacks the crystal's symmetry. For 107 bulk crystals with that warning, the HSE06 gaps were within 0.1 eV of VASP's. Its effect on the slabs is untested.", "warnings": ["Nothing tests how far the two crystals would react in time, or whether this interface could be grown. Other faces, endings or oxygen contents can give very different values."], "caution": "Some of these results are doubtful; see the notes after them.", "substrate": {"formula": "AgAlS2", "space_group": "I-42d", "lattice_lengths_A": [5.707, 5.707, 10.278], "face": "(101)", "cells_in_the_ending": 1, "outer_planes_before_relaxing": "Ag, S at 0.6 Å, Ag at 1.2 Å, S at 2.1 Å", "on_the_relaxed_bare_face": "each element's outermost atom lies at a depth of 0.0 Å for S, 0.4 Å for Ag and 2.0 Å for Al", "hse06_gap_eV": 3.19, "r2scan_rvv10_gap_without_spin_orbit_coupling_eV": 2.51, "spin_orbit_coupling_included": true, "bare_ionisation_energy_eV": 6.63, "bare_electron_affinity_eV": 3.44}, "film": {"formula": "NiAs", "space_group": "P6_3/mmc", "lattice_lengths_A": [3.593, 3.593, 4.999], "face": "(10-10)", "cells_in_the_ending": 1, "outer_planes_before_relaxing": "As, Ni₂ at 1.0 Å, As at 2.1 Å", "on_the_relaxed_bare_face": "each element's outermost atom lies at a depth of 0.0 Å for As and 1.1 Å for Ni", "note": "The lattice lengths are the unstrained crystal's, and the bare levels the strained film's.", "bare_work_function_eV": 4.98}, "fit": "6 cells of NiAs(10-10) on 3 of AgAlS₂(101), with [1-216] along [1-3-1], in 100.6 Å² and 192 atoms; the film is strained by −2.0% and −4.7% in the plane and +3.6% along its normal", "values": {"electron_barrier_eV": 1.8, "hole_barrier_eV": 1.39, "work_of_separation_J_per_m2": 0.83, "shortest_distance_across_A": 2.27, "interface_dipole_eV": -0.26}, "standard_errors": {}, "definitions": {"electron_barrier_eV": "The substrate's conduction edge less the Fermi level.", "hole_barrier_eV": "The Fermi level less the substrate's valence edge.", "work_of_separation_J_per_m2": "The energy to part the interface into two relaxed slabs, with the film still strained.", "shortest_distance_across_A": "The shortest distance between an atom of the substrate and one of the film.", "interface_dipole_eV": "How far joining raises the film's levels against the substrate's, from where a common vacuum level puts them."}, "search": ["the learned potential PET-MAD, with D3's dispersion, relaxed 32 placings of 2 pairs of endings, and has a work of separation of 0.92 J/m² for this one", "AgAlS₂ ends, before relaxing and in one cell of its face, in Ag, S at 0.6 Å, Ag at 1.2 Å, S at 2.1 Å", "NiAs ends, before relaxing and in one cell of its face, in As, Ni₂ at 1.0 Å, As at 2.1 Å"], "other_endings": ["in the same DFT with AgAlS₂ ending in S, Al at 0.4 Å, S at 1.0 Å, Al at 1.7 Å, which ranks 0.30 J/m² behind: electron barrier 1.53 eV, hole barrier 1.66 eV, dipole −0.34 eV and work of separation 0.53 J/m², with a bare ionisation energy of 6.98 eV for AgAlS₂ and Ni–S nearest across (its joined cell's furthest atom, of Ni, moved 0.61 Å)"], "bonding": "shortest distance across 2.27 Å (As–S, the film's atom first); contacts within 1.17 times their covalent radii and 0.7 Å of both atoms' shortest: As–S 1.0 per nm² at 2.27 Å, Ni–S 1.0 per nm² at 2.31 Å, As–Ag 9.9 per nm² at 2.58–3.06 Å, Ni–Ag 8.9 per nm² at 2.65–3.02 Å", "structure": {"cell_A": [[8.561, 5.878, 0.0], [-8.561, 5.878, 0.0], [0.0, 0.0, 46.08]], "symbols": "S Al S Al S Ag S Ag S Al S Al S Ag S Ag S Al S Al S Ag S Ag S Al S Al S Ag S Ag S Al S Al S Ag S Ag S Al S Al S Ag S Ag S Al S Al S Ag S Ag S Al S Al S Ag S Ag S Al S Al S Ag S Ag S Al S Al S Ag S Ag S Al S Al S Ag S Ag S Al S Al S Ag S Ag As Ni Ni As As Ni Ni As As Ni Ni As As Ni Ni As As Ni Ni As As Ni Ni As As Ni Ni As As Ni Ni As As Ni Ni As As Ni Ni As As Ni Ni As As Ni Ni As As Ni Ni As As Ni Ni As As Ni Ni As As Ni Ni As As Ni Ni As As Ni Ni As As Ni Ni As As Ni Ni As As Ni Ni As As Ni Ni As As Ni Ni As As Ni Ni As", "substrate_atoms": 96, "positions_from_the_learned_potential_A": [[1.36, 6.23, 7.1], [0.36, 7.85, 8.11], [1.23, 9.85, 7.9], [-0.02, 11.55, 8.65], [-1.54, 7.48, 9.17], [2.72, 9.46, 9.91], [-4.02, 5.25, 10.58], [0.01, 7.07, 11.16], [1.43, 9.01, 12.05], [0.0, 10.71, 12.45], [-1.68, 6.64, 13.07], [2.85, 8.46, 13.7], [-4.28, 4.28, 14.1], [-0.0, 6.21, 14.95], [1.68, 8.03, 15.57], [0.0, 9.85, 16.19], [-1.43, 5.91, 17.04], [2.85, 7.6, 17.44], [-4.53, 3.54, 18.06], [-5.71, 5.35, 18.69], [1.43, 7.05, 19.09], [0.0, 8.99, 19.94], [-6.88, 4.92, 20.56], [2.86, 6.74, 21.19], [-1.51, 8.61, 21.9], [-5.75, 4.4, 22.46], [1.15, 6.24, 23.03], [-0.1, 8.04, 23.55], [1.27, 9.76, 24.06], [-3.19, 5.67, 25.18], [-1.55, 7.68, 25.22], [2.28, 8.54, 26.03], [-4.35, 6.23, 7.1], [-5.34, 7.85, 8.11], [4.09, 3.97, 7.9], [2.83, 5.67, 8.65], [1.32, 1.6, 9.17], [-2.99, 9.46, 9.91], [7.4, 5.25, 10.58], [-5.7, 7.07, 11.16], [4.28, 3.14, 12.05], [2.85, 4.83, 12.45], [-7.39, 6.64, 13.07], [-2.85, 8.46, 13.7], [-1.43, 10.15, 14.1], [-5.71, 6.21, 14.95], [-4.03, 8.03, 15.57], [2.85, 3.97, 16.19], [-7.13, 5.91, 17.04], [-2.85, 7.6, 17.44], [-1.68, 9.42, 18.06], [5.71, 5.35, 18.69], [-4.28, 7.05, 19.09], [2.85, 3.11, 19.94], [4.53, 4.92, 20.56], [-2.96, 6.6, 21.23], [1.3, 2.73, 21.82], [5.7, 4.45, 22.44], [-4.6, 6.23, 23.11], [2.77, 2.27, 23.46], [4.23, 3.87, 23.99], [8.41, 5.81, 25.4], [1.51, 2.02, 25.24], [-4.97, 7.59, 26.54], [7.07, 6.23, 7.1], [-2.49, 1.97, 8.11], [-1.62, 3.97, 7.9], [-2.88, 5.67, 8.65], [4.17, 7.48, 9.17], [-0.14, 3.59, 9.91], [1.69, 5.25, 10.58], [5.71, 7.07, 11.16], [-1.43, 3.14, 12.05], [-2.85, 4.83, 12.45], [4.03, 6.64, 13.07], [0.0, 2.58, 13.7], [1.43, 4.28, 14.1], [5.71, 6.21, 14.95], [-1.18, 2.15, 15.57], [-2.85, 3.97, 16.19], [4.28, 5.91, 17.04], [-0.0, 1.72, 17.44], [1.18, 3.54, 18.06], [0.0, 5.35, 18.69], [-1.43, 1.17, 19.09], [-2.85, 3.11, 19.94], [-1.18, 4.92, 20.56], [-0.16, 0.7, 21.25], [4.31, 8.61, 22.12], [-0.05, 4.41, 22.43], [6.92, 6.19, 23.25], [-2.83, 2.17, 23.84], [-1.45, 3.94, 24.14], [2.9, 5.86, 24.79], [4.66, 7.48, 25.73], [0.24, 4.0, 26.25], [1.93, 8.65, 38.98], [4.07, 8.62, 37.84], [2.65, 6.72, 37.84], [3.36, 4.73, 36.91], [3.36, 7.67, 35.83], [5.51, 7.67, 34.76], [4.07, 5.71, 34.76], [1.94, 5.71, 33.65], [1.94, 8.65, 32.67], [4.07, 8.64, 31.56], [2.62, 6.7, 31.59], [3.37, 4.75, 30.51], [3.32, 7.59, 29.47], [2.91, 9.56, 28.41], [1.22, 7.7, 28.41], [1.96, 5.8, 27.25], [-0.92, 4.73, 38.98], [1.22, 4.7, 37.84], [-0.2, 2.8, 37.84], [0.51, 0.81, 36.91], [0.51, 3.75, 35.83], [2.65, 3.76, 34.76], [1.22, 1.79, 34.76], [-0.92, 1.79, 33.65], [-0.92, 4.73, 32.67], [1.21, 4.72, 31.53], [-0.23, 2.77, 31.58], [0.51, 0.81, 30.49], [0.49, 3.63, 29.45], [-0.12, 5.64, 28.4], [-1.59, 3.68, 28.42], [-1.05, 1.72, 27.31], [4.79, 6.69, 38.98], [6.93, 6.66, 37.84], [5.5, 4.76, 37.84], [-2.34, 8.65, 36.91], [6.22, 5.71, 35.83], [-0.2, 11.59, 34.76], [-1.63, 9.63, 34.76], [4.79, 3.75, 33.65], [4.79, 6.69, 32.67], [6.92, 6.7, 31.5], [5.52, 4.76, 31.56], [-2.29, 8.7, 30.5], [6.23, 5.83, 29.34], [5.22, 7.87, 28.0], [4.11, 5.68, 28.49], [4.92, 3.83, 27.33], [1.93, 2.77, 38.98], [-4.49, 8.62, 37.84], [-5.91, 6.72, 37.84], [-5.2, 4.73, 36.91], [-5.2, 7.67, 35.83], [-3.05, 7.67, 34.76], [-4.49, 5.71, 34.76], [-6.62, 5.71, 33.65], [1.94, 2.77, 32.67], [-4.45, 8.68, 31.64], [-5.9, 6.71, 31.54], [-5.19, 4.72, 30.51], [-5.09, 7.88, 29.55], [2.58, 3.85, 28.47], [1.45, 1.65, 28.53], [-6.72, 5.45, 27.34], [-0.92, 10.61, 38.98], [1.22, 10.58, 37.84], [-0.2, 8.68, 37.84], [0.51, 6.69, 36.91], [0.51, 9.63, 35.83], [2.65, 9.63, 34.76], [1.22, 7.67, 34.76], [-0.92, 7.67, 33.65], [-0.92, 10.61, 32.67], [1.23, 10.61, 31.57], [-0.17, 8.63, 31.58], [0.49, 6.67, 30.45], [0.64, 9.72, 29.41], [8.35, 5.78, 28.4], [-1.57, 9.64, 28.47], [-0.92, 7.66, 27.38], [-3.77, 6.69, 38.98], [-1.63, 6.66, 37.84], [-3.06, 4.76, 37.84], [-2.34, 2.77, 36.91], [-2.34, 5.71, 35.83], [-0.2, 5.71, 34.76], [-1.63, 3.75, 34.76], [-3.77, 3.75, 33.65], [-3.77, 6.69, 32.67], [-1.64, 6.71, 31.59], [-3.03, 4.72, 31.54], [-2.42, 2.72, 30.38], [-2.36, 5.68, 29.4], [-3.04, 7.72, 28.47], [-4.68, 5.87, 28.56], [-3.6, 4.23, 27.28]], "relaxed_positions_A": [[1.36, 6.23, 7.1], [0.36, 7.85, 8.11], [1.23, 9.85, 7.9], [-0.02, 11.55, 8.65], [-1.54, 7.48, 9.17], [2.72, 9.46, 9.91], [-4.02, 5.25, 10.58], [0.01, 7.07, 11.16], [1.43, 9.01, 12.05], [0.0, 10.71, 12.45], [-1.68, 6.64, 13.07], [2.85, 8.46, 13.7], [-4.28, 4.28, 14.1], [0.0, 6.21, 14.95], [1.68, 8.03, 15.57], [0.0, 9.85, 16.19], [-1.43, 5.91, 17.04], [2.85, 7.6, 17.44], [-4.53, 3.54, 18.06], [-5.71, 5.35, 18.69], [1.43, 7.05, 19.09], [0.0, 8.99, 19.94], [-6.88, 4.92, 20.56], [2.86, 6.74, 21.18], [-1.52, 8.6, 21.9], [-5.76, 4.4, 22.46], [1.13, 6.25, 23.01], [-0.11, 8.05, 23.55], [1.27, 9.75, 24.08], [-3.2, 5.68, 25.15], [-1.57, 7.69, 25.22], [2.3, 8.51, 26.04], [-4.35, 6.23, 7.1], [-5.34, 7.85, 8.11], [4.09, 3.97, 7.9], [2.83, 5.67, 8.65], [1.32, 1.6, 9.17], [-2.99, 9.46, 9.91], [7.4, 5.25, 10.58], [-5.7, 7.07, 11.16], [4.28, 3.14, 12.05], [2.85, 4.83, 12.45], [-7.39, 6.64, 13.07], [-2.85, 8.46, 13.7], [-1.43, 10.15, 14.1], [-5.71, 6.21, 14.95], [-4.03, 8.03, 15.57], [2.85, 3.97, 16.19], [-7.13, 5.91, 17.04], [-2.85, 7.6, 17.44], [-1.68, 9.42, 18.06], [5.71, 5.35, 18.69], [-4.28, 7.05, 19.09], [2.85, 3.11, 19.94], [4.53, 4.92, 20.56], [-2.99, 6.6, 21.24], [1.31, 2.73, 21.85], [5.69, 4.45, 22.44], [-4.63, 6.23, 23.13], [2.74, 2.27, 23.51], [4.22, 3.87, 24.02], [8.42, 5.82, 25.35], [1.5, 2.05, 25.33], [-4.94, 7.61, 26.56], [7.07, 6.23, 7.1], [-2.49, 1.97, 8.11], [-1.62, 3.97, 7.9], [-2.88, 5.67, 8.65], [4.17, 7.48, 9.17], [-0.14, 3.59, 9.91], [1.69, 5.25, 10.58], [5.71, 7.07, 11.16], [-1.43, 3.14, 12.05], [-2.85, 4.83, 12.45], [4.03, 6.64, 13.07], [0.0, 2.58, 13.7], [1.43, 4.28, 14.1], [5.71, 6.21, 14.95], [-1.18, 2.15, 15.57], [-2.85, 3.97, 16.19], [4.28, 5.91, 17.04], [0.0, 1.72, 17.44], [1.18, 3.54, 18.06], [0.0, 5.35, 18.69], [-1.43, 1.17, 19.09], [-2.85, 3.11, 19.94], [-1.18, 4.92, 20.56], [-0.16, 0.71, 21.25], [4.3, 8.62, 22.12], [-0.05, 4.42, 22.42], [6.91, 6.19, 23.23], [-2.84, 2.17, 23.82], [-1.46, 3.94, 24.11], [2.8, 5.81, 24.83], [4.66, 7.42, 25.71], [0.14, 4.06, 26.23], [1.97, 8.64, 39.02], [4.11, 8.61, 37.88], [2.68, 6.71, 37.88], [3.4, 4.73, 36.94], [3.4, 7.67, 35.87], [5.54, 7.67, 34.79], [4.11, 5.71, 34.8], [1.97, 5.71, 33.68], [1.97, 8.65, 32.71], [4.1, 8.63, 31.58], [2.64, 6.69, 31.63], [3.4, 4.75, 30.53], [3.36, 7.6, 29.51], [2.96, 9.55, 28.4], [1.23, 7.71, 28.44], [1.96, 5.76, 27.3], [-0.89, 4.72, 39.02], [1.25, 4.69, 37.88], [-0.17, 2.8, 37.88], [0.54, 0.81, 36.94], [0.54, 3.75, 35.87], [2.68, 3.75, 34.79], [1.25, 1.79, 34.8], [-0.88, 1.79, 33.68], [-0.88, 4.73, 32.71], [1.26, 4.7, 31.55], [-0.21, 2.78, 31.6], [0.56, 0.82, 30.49], [0.55, 3.59, 29.43], [-0.13, 5.65, 28.44], [-1.56, 3.65, 28.43], [-1.14, 1.71, 27.28], [4.82, 6.68, 39.02], [6.96, 6.65, 37.88], [5.54, 4.76, 37.88], [-2.31, 8.64, 36.94], [6.25, 5.71, 35.87], [-0.17, 11.59, 34.79], [-1.6, 9.62, 34.8], [4.82, 3.75, 33.68], [4.82, 6.69, 32.71], [6.96, 6.68, 31.53], [5.54, 4.75, 31.6], [-2.23, 8.71, 30.52], [6.25, 5.81, 29.38], [5.16, 7.93, 27.91], [4.14, 5.7, 28.51], [4.99, 3.86, 27.35], [1.97, 2.77, 39.02], [-4.45, 8.61, 37.88], [-5.88, 6.71, 37.88], [-5.17, 4.73, 36.94], [-5.17, 7.67, 35.87], [-3.02, 7.67, 34.79], [-4.45, 5.71, 34.8], [-6.59, 5.71, 33.68], [1.97, 2.77, 32.71], [-4.42, 8.67, 31.68], [-5.87, 6.71, 31.58], [-5.15, 4.73, 30.52], [-5.01, 7.86, 29.6], [2.7, 3.82, 28.48], [1.57, 1.6, 28.55], [-6.72, 5.41, 27.35], [-0.89, 10.6, 39.02], [1.25, 10.57, 37.88], [-0.17, 8.67, 37.88], [0.54, 6.68, 36.94], [0.54, 9.63, 35.87], [2.68, 9.63, 34.79], [1.25, 7.67, 34.8], [-0.88, 7.67, 33.68], [-0.88, 10.61, 32.71], [1.26, 10.62, 31.59], [-0.12, 8.62, 31.64], [0.5, 6.66, 30.47], [0.68, 9.74, 29.43], [8.35, 5.83, 28.37], [-1.5, 9.63, 28.51], [-0.88, 7.65, 27.38], [-3.74, 6.68, 39.02], [-1.6, 6.65, 37.88], [-3.03, 4.76, 37.88], [-2.31, 2.77, 36.94], [-2.31, 5.71, 35.87], [-0.17, 5.71, 34.79], [-1.6, 3.75, 34.8], [-3.74, 3.75, 33.68], [-3.74, 6.69, 32.71], [-1.64, 6.71, 31.63], [-2.99, 4.69, 31.55], [-2.38, 2.7, 30.4], [-2.35, 5.66, 29.42], [-2.97, 7.71, 28.51], [-4.67, 5.88, 28.55], [-3.55, 4.28, 27.29]], "largest_force_eV_per_A": 0.02}, "notes_on_the_results": {"warnings": ["The joined cell has rearranged, moving an atom of Ag in AgAlS₂ by 2.8 Å, and another search could end elsewhere.", "The crystals have begun to react or mix, and the values include that. These atoms have lost at least half of their shortest bonds to their own crystal, and are bonded to the other: 1 Ag of AgAlS₂ (from S to As)."]}, "run_times": ["structure search with the learned potential PET-MAD and D3 (192 atoms): 516 s on 16 vCPUs (AMD EPYC).", "r²SCAN+rVV10 potentials and edges of a bulk crystal in our DFT code (8 atoms): 5 s on 16 vCPUs (AMD EPYC).", "HSE06 band edges of a bulk crystal in our DFT code (8 atoms): 9 s on 16 vCPUs (AMD EPYC).", "r²SCAN+rVV10 relaxation of a slab in our DFT code, 5 runs (96 to 192 atoms): 92 to 933 s each on 16 vCPUs (AMD EPYC).", "r²SCAN+rVV10 single point of a slab in our DFT code, 2 runs (192 atoms): 458 to 528 s each on 60 vCPUs (Intel Xeon).", "r²SCAN+rVV10 single point of a slab in our DFT code, 3 runs (96 atoms): 108 to 177 s each on 16 vCPUs (AMD EPYC)."]}